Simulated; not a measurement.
{"material": "F-43m InSb(100) on Fm-3m LiF(100)", "family": "junctions of semiconductors and insulators", "design": {"substrate": "LiF", "film": "InSb", "fit": 1}, "method": "One abrupt interface between two stoichiometric slabs in vacuum, at 0 K, with the film strained to the substrate. Indices are on the axes of each space group's standard setting. Each crystal was relaxed beforehand in r²SCAN+rVV10 in VASP. The learned potential PET-MAD ranked its faces and endings, and with D3 chose the arrangement, and but for magnetic metals and some other magnets set the film's thinning and inner displacements and each slab's far face, which DFT holds as they are. r²SCAN+rVV10 in our DFT code (PAW, 480 eV, dipole correction) relaxed up to 6 Å on each side of the interface, and the same atoms of each slab alone, for up to three pairs of endings. The values are those of the pair with the highest work of separation less the cost of its two cuts, which is the potential's less what the bare slabs gain in DFT. Band edges are those of the unstrained bulk crystals in HSE06, plus any spin–orbit shift from r²SCAN in VASP, lined up by the atoms' potentials in each slab's middle, and followed to the interface along any field there.", "check_against_measurements": {"summary": "The valence offsets were compared with published measurements on 103 pairs, whatever face was measured, and the conduction offsets on 40, many of them derived from measured gaps. They were 0.91 and 0.93 eV off (root mean square). Half of the valence offsets were within 0.38 eV, but 19 missed by over 1 eV, and the worst by 3.9 eV. Sorted afterwards, those with a face that is said to be made neutral by a partly filled plane, or with a warning of a field, did no better than predicting no change, and those with a gap of over 6 eV were about 1.2 eV off. The work and the dipole are unchecked. About a fifth of the library was added after this comparison: most of its magnets, ordered alloys and semimetals, every crystal of over 24 atoms, and those with Pr, Nd or a noble gas.", "properties": {"valence offset": {"bar": "missed, with a mean error in a change of 0.92 eV, against a bar of 0.35 and 1.76 for predicting no change", "least_change_taken_as_resolved": "0.95 eV"}, "conduction offset": {"bar": "missed, with a mean error in a change of 0.70 eV, against a bar of 0.35 and 1.42 for predicting no change", "least_change_taken_as_resolved": "0.95 eV"}}}, "known_limit": "Our DFT code often warns that a k-mesh, which is shifted off Γ, lacks the crystal's symmetry. For 107 bulk crystals with that warning, the HSE06 gaps were within 0.1 eV of VASP's. Its effect on the slabs is untested.", "warnings": ["Nothing tests how far the two crystals would react in time, or whether this interface could be grown. Other faces, endings or oxygen contents can give very different values."], "caution": "Some of these results are doubtful; see the notes after them.", "substrate": {"formula": "LiF", "space_group": "Fm-3m", "lattice_lengths_A": [3.966, 3.966, 3.966], "face": "(100)", "cells_in_the_ending": 1, "outer_planes_before_relaxing": "LiF, LiF at 2.0 Å", "on_the_relaxed_bare_face": "each element's outermost atom lies at a depth of 0.0 Å for F and 0.1 Å for Li", "hse06_gap_eV": 11.85, "r2scan_rvv10_gap_without_spin_orbit_coupling_eV": 10.43, "spin_orbit_coupling_included": false, "bare_ionisation_energy_eV": 9.3, "bare_electron_affinity_eV": -2.55}, "film": {"formula": "InSb", "space_group": "F-43m", "lattice_lengths_A": [6.528, 6.528, 6.528], "face": "(100)", "cells_in_the_ending": 2, "outer_planes_before_relaxing": "In, Sb₂ at 1.6 Å", "on_the_relaxed_bare_face": "each element's outermost atom lies at a depth of 0.0 Å for In and 0.1 Å for Sb", "note": "The lattice lengths are the unstrained crystal's, and the bare levels the strained film's.", "hse06_gap_eV": 0.09, "r2scan_rvv10_gap_without_spin_orbit_coupling_eV": 0.09, "spin_orbit_coupling_included": true, "bare_ionisation_energy_eV": 4.22, "bare_electron_affinity_eV": 4.13}, "fit": "2 cells of InSb(100) on 5 of LiF(100), with [001] along [01-3], in 39.3 Å² and 118 atoms; the film is strained by −3.9% and −3.9% in the plane and +4.5% along its normal", "values": {"valence_offset_eV": 6.03, "conduction_offset_eV": -5.73, "work_of_separation_J_per_m2": 0.25, "shortest_distance_across_A": 2.61, "interface_dipole_eV": 0.95, "alignment": "straddling (type I), with the lower conduction edge in InSb and the higher valence edge in InSb"}, "standard_errors": {}, "definitions": {"valence_offset_eV": "The film's valence edge less the substrate's.", "conduction_offset_eV": "The film's conduction edge less the substrate's.", "work_of_separation_J_per_m2": "The energy to part the interface into two relaxed slabs, with the film still strained.", "shortest_distance_across_A": "The shortest distance between an atom of the substrate and one of the film.", "interface_dipole_eV": "How far joining raises the film's levels against the substrate's, from where a common vacuum level puts them."}, "search": ["the learned potential PET-MAD, with D3's dispersion, relaxed 32 placings of 2 pairs of endings, and has a work of separation of 0.49 J/m² for this one", "LiF ends, before relaxing and in one cell of its face, in LiF, LiF at 2.0 Å", "InSb(100) is made neutral by a partly filled outer plane, and ends, before relaxing and in 2 cells of its face, in In, Sb₂ at 1.6 Å"], "other_endings": ["in the same DFT with InSb ending in Sb, In₂ at 1.6 Å, which ranks 0.29 J/m² behind: valence offset +5.56 eV, conduction offset −6.20 eV, dipole +1.29 eV and work of separation 0.24 J/m², with a bare ionisation energy of 5.03 eV for InSb and In–F nearest across (its joined cell's furthest atom, of In, moved 2.52 Å; less sure, for a field in a slab, next to no gap in the joined cell and a rearranged joined cell)"], "bonding": "shortest distance across 2.61 Å (In–F, the film's atom first); contacts within 1.17 times their covalent radii and 0.7 Å of both atoms' shortest: none", "structure": {"cell_A": [[2.805, 5.609, 0.0], [-5.609, 2.805, 0.0], [0.0, 0.0, 53.76]], "symbols": "Li F Li F Li F Li F Li F Li F Li F Li F Li F Li F Li F Li F Li F Li F Li F Li F Li F Li F Li F Li F Li F Li F Li F Li F Li F Li F Li F Li F Li F Li F Li F Li F Li F Li F Li F Li F Li F Li F Li F Li F Li F Li F Li F Li F Li F In Sb Sb In In Sb Sb In In Sb Sb In In Sb Sb In In Sb Sb In In Sb Sb In In Sb Sb In", "substrate_atoms": 90, "positions_from_the_learned_potential_A": [[-2.8, 2.8, 7.06], [-1.4, 4.21, 6.98], [-1.4, 4.21, 8.99], [-2.8, 2.8, 9.01], [-2.8, 2.8, 10.99], [-1.4, 4.21, 10.99], [-1.4, 4.21, 12.98], [-2.8, 2.8, 12.98], [-2.8, 2.8, 14.96], [-1.4, 4.21, 14.96], [-1.4, 4.21, 16.94], [-2.8, 2.8, 16.94], [-2.8, 2.81, 18.9], [-1.4, 4.21, 18.96], [-1.4, 4.21, 20.92], [-2.83, 2.79, 20.98], [-2.73, 2.86, 22.9], [-1.39, 4.24, 22.96], [-2.8, 5.61, 7.06], [-1.4, 7.01, 6.98], [-1.4, 7.01, 8.99], [-2.8, 5.61, 9.01], [-2.8, 5.61, 10.99], [-1.4, 7.01, 10.99], [-1.4, 7.01, 12.98], [-2.8, 5.61, 12.98], [-2.8, 5.61, 14.96], [-1.4, 7.01, 14.96], [-1.4, 7.01, 16.94], [-2.8, 5.61, 16.94], [-2.81, 5.6, 18.9], [-1.4, 7.01, 18.93], [-1.4, 7.01, 20.8], [-2.78, 5.62, 20.98], [-2.88, 5.56, 22.91], [-1.39, 7.02, 23.35], [-2.8, 8.41, 7.06], [-4.2, 4.21, 6.98], [-4.2, 4.21, 8.99], [-5.61, 2.8, 9.01], [0.0, 0.0, 10.99], [-4.21, 4.21, 10.99], [-4.21, 4.21, 12.98], [0.0, 0.0, 12.98], [0.0, 0.0, 14.96], [-4.21, 4.21, 14.96], [-4.21, 4.21, 16.94], [0.0, 0.0, 16.94], [-0.0, 0.01, 18.9], [-4.2, 4.21, 18.96], [-4.21, 4.21, 20.92], [-2.78, 8.39, 20.95], [-0.05, 0.06, 22.85], [-4.22, 4.18, 22.97], [0.0, 2.8, 7.06], [1.41, 4.21, 6.98], [1.41, 4.21, 8.99], [0.0, 2.8, 9.01], [-0.0, 2.8, 10.99], [1.4, 4.21, 10.99], [1.4, 4.21, 12.98], [-0.0, 2.8, 12.98], [-0.0, 2.8, 14.96], [1.4, 4.21, 14.96], [1.4, 4.21, 16.94], [-0.0, 2.8, 16.94], [-0.0, 2.81, 18.92], [1.41, 4.21, 18.96], [1.41, 4.2, 20.91], [0.0, 2.81, 20.95], [0.0, 2.81, 22.92], [1.42, 4.22, 22.9], [0.0, 5.61, 7.06], [-1.4, 1.4, 6.98], [-1.4, 1.4, 8.99], [0.0, 5.61, 9.01], [-0.0, 5.61, 10.99], [-1.4, 1.4, 10.99], [-1.4, 1.4, 12.98], [-0.0, 5.61, 12.98], [-0.0, 5.61, 14.96], [-1.4, 1.4, 14.96], [-1.4, 1.4, 16.94], [-0.0, 5.61, 16.94], [0.0, 5.6, 18.9], [-1.4, 1.4, 18.96], [-1.41, 1.41, 20.91], [-0.02, 5.64, 20.95], [0.06, 5.56, 22.85], [-1.42, 1.4, 22.9], [-2.78, 4.24, 46.78], [1.97, 3.98, 46.74], [-1.94, 1.69, 46.75], [0.02, 2.83, 45.0], [-1.38, 7.04, 44.99], [-0.7, 4.93, 43.25], [-4.87, 3.54, 43.26], [-2.78, 4.24, 41.57], [1.42, 5.64, 41.57], [-3.48, 6.34, 39.86], [-2.08, 2.14, 39.86], [0.02, 2.84, 38.16], [-1.38, 7.04, 38.16], [-0.68, 4.94, 36.45], [-4.89, 3.54, 36.45], [-2.78, 4.24, 34.75], [1.42, 5.64, 34.75], [-3.48, 6.34, 33.04], [-2.08, 2.14, 33.04], [0.02, 2.84, 31.34], [-1.38, 7.04, 31.34], [-0.67, 4.96, 29.65], [-4.88, 3.52, 29.65], [-2.77, 4.23, 27.94], [1.43, 5.64, 27.9], [-3.89, 6.18, 26.22], [-1.66, 2.29, 26.21], [-1.37, 7.03, 25.61]], "relaxed_positions_A": [[-2.8, 2.8, 7.06], [-1.4, 4.21, 6.98], [-1.4, 4.21, 8.99], [-2.8, 2.8, 9.01], [-2.8, 2.8, 10.99], [-1.4, 4.21, 10.99], [-1.4, 4.21, 12.98], [-2.8, 2.8, 12.98], [-2.8, 2.8, 14.96], [-1.4, 4.21, 14.96], [-1.4, 4.21, 16.94], [-2.8, 2.8, 16.94], [-2.8, 2.81, 18.93], [-1.4, 4.21, 18.93], [-1.4, 4.21, 20.94], [-2.82, 2.8, 20.93], [-2.76, 2.83, 22.92], [-1.4, 4.22, 22.91], [-2.8, 5.61, 7.06], [-1.4, 7.01, 6.98], [-1.4, 7.01, 8.99], [-2.8, 5.61, 9.01], [-2.8, 5.61, 10.99], [-1.4, 7.01, 10.99], [-1.4, 7.01, 12.98], [-2.8, 5.61, 12.98], [-2.8, 5.61, 14.96], [-1.4, 7.01, 14.96], [-1.4, 7.01, 16.94], [-2.8, 5.61, 16.94], [-2.81, 5.6, 18.92], [-1.4, 7.01, 18.92], [-1.4, 7.01, 20.86], [-2.79, 5.62, 20.93], [-2.85, 5.59, 22.93], [-1.4, 7.01, 23.18], [-2.8, 8.41, 7.06], [-4.2, 4.21, 6.98], [-4.2, 4.21, 8.99], [-5.61, 2.8, 9.01], [0.0, 0.0, 10.99], [-4.21, 4.21, 10.99], [-4.21, 4.21, 12.98], [0.0, 0.0, 12.98], [0.0, 0.0, 14.96], [-4.21, 4.21, 14.96], [-4.21, 4.21, 16.94], [0.0, 0.0, 16.94], [-0.0, 0.01, 18.93], [-4.2, 4.21, 18.93], [-4.21, 4.21, 20.94], [-2.79, 8.4, 20.91], [-0.03, 0.03, 22.87], [-4.21, 4.19, 22.92], [0.0, 2.8, 7.06], [1.41, 4.21, 6.98], [1.41, 4.21, 8.99], [0.0, 2.8, 9.01], [0.0, 2.8, 10.99], [1.4, 4.21, 10.99], [1.4, 4.21, 12.98], [0.0, 2.8, 12.98], [0.0, 2.8, 14.96], [1.4, 4.21, 14.96], [1.4, 4.21, 16.94], [0.0, 2.8, 16.94], [-0.0, 2.81, 18.93], [1.4, 4.21, 18.93], [1.4, 4.2, 20.93], [0.0, 2.81, 20.91], [-0.0, 2.81, 22.93], [1.4, 4.22, 22.86], [0.0, 5.61, 7.06], [-1.4, 1.4, 6.98], [-1.4, 1.4, 8.99], [0.0, 5.61, 9.01], [0.0, 5.61, 10.99], [-1.4, 1.4, 10.99], [-1.4, 1.4, 12.98], [0.0, 5.61, 12.98], [0.0, 5.61, 14.96], [-1.4, 1.4, 14.96], [-1.4, 1.4, 16.94], [0.0, 5.61, 16.94], [0.0, 5.6, 18.93], [-1.4, 1.4, 18.93], [-1.4, 1.41, 20.93], [-0.02, 5.63, 20.91], [0.03, 5.58, 22.86], [-1.4, 1.39, 22.86], [-2.78, 4.24, 46.82], [1.98, 3.98, 46.78], [-1.94, 1.69, 46.79], [0.02, 2.83, 45.04], [-1.38, 7.04, 45.03], [-0.69, 4.93, 43.29], [-4.87, 3.54, 43.29], [-2.78, 4.23, 41.61], [1.43, 5.64, 41.61], [-3.48, 6.34, 39.9], [-2.08, 2.13, 39.9], [0.02, 2.83, 38.2], [-1.38, 7.04, 38.2], [-0.68, 4.93, 36.49], [-4.88, 3.53, 36.49], [-2.78, 4.23, 34.78], [1.43, 5.64, 34.78], [-3.48, 6.34, 33.08], [-2.08, 2.13, 33.08], [0.02, 2.83, 31.37], [-1.38, 7.04, 31.37], [-0.68, 4.95, 29.67], [-4.89, 3.52, 29.67], [-2.78, 4.23, 27.96], [1.42, 5.64, 27.94], [-3.92, 6.18, 26.19], [-1.65, 2.28, 26.19], [-1.39, 7.03, 25.79]], "largest_force_eV_per_A": 0.061}, "notes_on_the_results": {"warnings": ["InSb's bare levels, and so the dipole, are those of its partly filled plane, and may be far from a real surface's. So may the line-up, where the crystals hardly bond.", "r²SCAN inverts InSb's bands, at least with spin–orbit coupling, so its shifts are those of its p and s levels at Γ, which were told apart once beforehand. Its edges are less sure for that.", "The joined cell has rearranged, moving an atom of In in InSb by 1.2 Å, and another search could end elsewhere.", "Alone, the slab of InSb has rearranged, moving an atom of In by 1.5 Å, much as in the joined cell. Its bare levels are that slab's, and the work is measured against it."]}, "run_times": ["structure search with the learned potential PET-MAD and D3 (118 atoms): 159 s on 16 vCPUs (AMD EPYC).", "r²SCAN+rVV10 potentials and edges of a bulk crystal in our DFT code, 2 runs (2 atoms): 4 to 5 s each on 16 vCPUs (AMD EPYC).", "HSE06 band edges of a bulk crystal in our DFT code, 2 runs (2 atoms): 4 to 6 s each on 16 vCPUs (AMD EPYC).", "r²SCAN+rVV10 relaxation of a slab in our DFT code, 5 runs (28 to 118 atoms): 47 to 1,051 s each on 16 vCPUs (AMD EPYC).", "r²SCAN+rVV10 single point of a slab in our DFT code, 5 runs (28 to 118 atoms): 14 to 377 s each on 16 vCPUs (AMD EPYC, Intel Xeon)."]}